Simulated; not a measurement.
{"formula": "Ga7S10", "space_group": "R32", "property": "dielectric response", "method": {"name": "r²SCAN perturbation theory, at 0 K", "program": "dft", "known_error": "In our tests against measurements, in r²SCAN, electronic permittivities of main-group and closed-shell compounds were typically 4% too high (65 crystals), and static ones under 20 were 4% off (85, mostly measured at room temperature)."}, "notes": ["The indices and the reflectance, at normal incidence, hold well below the gap and above the vibrations, and the polarisability is by Clausius and Mossotti's relation. A single permittivity is a mean over directions, and the single index and the reflectance follow from the mean electronic permittivity. The principal indices are listed lowest first, and the birefringence is their spread.", "Tensors have x along a and y in the plane of a and b, and a Born tensor is that of the atom at its site's listed position, with a row for each direction of the field. An element's sites are numbered in the structure's order.", "The listed frequencies are harmonic, at Γ and transverse, with each degenerate set given once. Stability away from Γ wasn't calculated.", "The static permittivity is for a cell that keeps its shape, so it leaves out any part from a piezoelectric strain.", "The remaining notes are on the crystal's structure and ground state.", "The gap in r²SCAN is typically 20 to 30% too narrow, by our tests."], "caution": "Some of these results are doubtful; see the notes after them.", "values": {"static_permittivity": 8.53, "electronic_permittivity": 5.23, "ionic_permittivity": 3.3, "refractive_index": 2.29, "principal_refractive_indices": [2.253, 2.253, 2.353], "birefringence": 0.1, "reflectance_below_the_gap": 0.153, "electronic_polarisability_Å3_per_formula_unit": 53.8, "static_permittivity_tensor": [[7.76, 0, 0], [0, 7.76, 0], [0, 0, 10.1]], "electronic_permittivity_tensor": [[5.08, 0, 0], [0, 5.08, 0], [0, 0, 5.54]], "born_charges_e": [{"site": "Ga1", "mean": 1.99, "tensor": [[2.04, -0.75, 0], [0.75, 2.04, 0], [0, 0, 1.89]]}, {"site": "Ga2", "mean": 2.41, "tensor": [[1.7, 0.32, 0.41], [0.02, 2.56, 0.53], [-0.41, 0.35, 2.97]]}, {"site": "Ga3", "mean": 2.64, "tensor": [[2.06, -0.34, 0.17], [-0.19, 3.06, 0.37], [-0.23, 0.42, 2.79]]}, {"site": "S1", "mean": -1.87, "tensor": [[-2.31, 0.18, 0], [-0.18, -2.31, 0], [0, 0, -0.98]]}, {"site": "S2", "mean": -1.63, "tensor": [[-1.18, 0, 0], [0, -2.21, -0.97], [0, -0.95, -1.5]]}, {"site": "S3", "mean": -1.39, "tensor": [[-0.98, 0, 0], [0, -1.23, 0.33], [0, 0.53, -1.95]]}, {"site": "S4", "mean": -1.71, "tensor": [[-1.59, -0.44, -0.24], [-0.46, -1.64, -0.15], [-0.29, 0.17, -1.91]]}, {"site": "S5", "mean": -1.86, "tensor": [[-2.33, 0.28, -0.15], [0.08, -0.84, 0.25], [-0.19, 0.15, -2.42]]}], "infrared_active_frequencies_cm-1": [70, 71, 73, 84, 85, 85, 95, 95, 100, 102, 105, 111, 112, 118, 127, 135, 136, 141, 148, 151, 154, 158, 180, 241, 260, 270, 270, 277, 285, 287, 299, 300, 306, 308, 315, 320, 323, 325, 333, 336, 345, 349, 358, 359, 371, 379, 393, 398, 400, 411], "permittivity_that_each_adds": [0.01, 0.19, 0.09, 0.29, 0.05, 0.02, 0.03, 0.02, 0.0, 0.02, 0.09, 0.0, 0.05, 0.08, 0.01, 0.18, 0.01, 0.0, 0.0, 0.03, 0.0, 0.03, 0.02, 0.0, 0.02, 0.02, 0.09, 0.13, 0.06, 0.31, 0.2, 0.1, 0.0, 0.29, 0.07, 0.0, 0.02, 0.38, 0.0, 0.1, 0.0, 0.03, 0.02, 0.01, 0.05, 0.05, 0.0, 0.03, 0.07, 0.03], "other_optical_frequencies_cm-1": [61, 94, 117, 126, 166, 178, 222, 261, 275, 289, 307, 340, 342, 360, 376, 405], "highest_polar_longitudinal_frequency_cm-1": 418}, "structure": {"cell": {"a": 12.852, "c": 16.15}, "sites": [["Ga", "6c", 0, 0, 0.0759], ["Ga", "18f", 0.0073, 0.4177, 0.7498], ["Ga", "18f", 0.0781, 0.1937, 0.2732], ["S", "6c", 0, 0, 0.3257], ["S", "9d", 0.5796, 0, 0], ["S", "9e", 0.1835, 0, 0.5], ["S", "18f", 0.0322, 0.4632, 0.3889], ["S", "18f", 0.0638, 0.8754, 0.1338]], "relaxed_in": "r²SCAN", "starting_structure": "a guess, made by putting other elements into another crystal's structure, and relaxing or resizing it with learned potentials"}, "ground_state": {"method": "r²SCAN", "program": "dft", "energy_above_hull_meV_per_atom": 5, "magnetic_order": "none"}, "notes_on_the_results": {"notes": ["The k-mesh may be coarse for the vibrations. It wasn't refined further, since a small error in their forces would change the static permittivity by under 4%.", "Of the 3.30 that the ions add to the mean permittivity, 0.38 comes from the vibration at 325 cm⁻¹ (kinetic energy 84% S and 16% Ga), 0.31 from that at 287 cm⁻¹ (79% S and 21% Ga) and 0.29 from that at 84 cm⁻¹ (63% Ga and 37% S). The lowest vibration that adds 0.1 or more is at 71 cm⁻¹ (54% S and 46% Ga), and adds 0.19. The polar vibrations' mean frequency, weighted by what each adds and taken over inverse squares, is 141 cm⁻¹.", "The lowest optical vibration's kinetic energy is 62% Ga and 38% S, and the highest one's 76% S and 24% Ga."]}, "run_times": {"this_property": ["r²SCAN DFPT Γ-point phonons, permittivity and Born charges with their ground state (34 atoms, 3×3×3 k-mesh, further k-points of its own for the field's response): 5.0 min on 16 vCPUs (AMD EPYC)."]}}